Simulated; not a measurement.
{"reaction": "HF + Si(O)(OSiH3)2 → SiF(OH)(OSiH3)2", "site": "Si(O)(OSiH3)2 stands for a silanone, which is an Si=O. The surface is silica.", "what": "Addition across Si=O. It breaks H–F, and makes H–O and Si–F.", "about": "In area-selective deposition, unwanted growth often starts at a few sites or flaws of the surface that should stay bare. This is one first reaction at such a site, of a precursor, a fragment of one, an inhibitor, a co-reactant or a by-product. The second reactant is a small molecule that stands for one site of a surface, and its other groups only cap the bonds that would go on into the solid. It's free in the gas, so it lacks the solid's stiffness, crowding and neighbouring sites, and a cap that bends round and binds can set a value or a trend. Each molecule is taken as a monomer, though some dimerise, as many of Al's do. The entropies and rates are those of two free molecules, so they don't give a chance of sticking to a surface. The reaction was listed by rule, so the same pair may react faster in another way, and its molecules may never have been made. A complex may be held by a cap, and needn't be the lowest. Formulas show which atoms were joined at the start, and no multiple bonds.", "method": {"program": "PySCF 2.15.1, in Gaussian basis sets with density fitting. Elements beyond Kr have scalar-relativistic core potentials, and lighter ones no relativity.", "search": "The learned potential OrbMol-v2 searched each molecule's shapes, conformers and spins. It sought the path from random guesses with the bonds half made, and by drawing the free molecules together, and followed each saddle down on both sides. Isomers of one complex are taken to interconvert freely.", "structures": "The lowest few forms of each molecule and the lowest path's saddles were relaxed in ωB97X-D3(BJ), in def2-TZVP with def2-SVP on C and H. So were that path's intermediates, and the reactants' complex and the deepest one where the potential binds them by over 34 kJ/mol, in one whole spin. That functional also gave the harmonic vibrations (by finite differences), the dipoles, the Mayer bond orders and the Hirshfeld charges, whose free atoms are spherical, spin-restricted Hartree–Fock ones.", "energies": "Single points on those structures in def2-TZVPD, with no counterpoise correction. ωB97M-V is the main method, and each molecule has the spin that is lowest in it. Open shells are unrestricted, and so is a singlet saddle, pair's complex or molecule with a partly filled d shell, where ωB97X-D3(BJ) finds that lower. Those states were tested for stability only in that functional, from which the others start. The d⁰ molecules of Cr, Ru and Os were tested too, unless a doubt says otherwise, but are taken as open shells only where all four functionals prefer that by 8 kJ/mol or more, since exact exchange favours it. Other singlet molecules are restricted and untested. r²SCAN has no exact exchange, and usually puts barriers too low. Spin–orbit coupling is left out, but for the levels of free O, OH and halogen atoms, which are from separate first-order PBE0 runs in our DFT code.", "CCSD(T)": "On restricted Hartree–Fock orbitals with a frozen core, in def2-TZVPP, plus MP2's change on going to def2-QZVPP. It isn't extrapolated to a complete basis. Transition metals' outer s and p shells, and the d shells of Ga to Br and In to I, are correlated in these valence bases with no counterpoise correction, which overbinds their saddles and complexes (by up to 26 kJ/mol, or 39%, in a few tests in MP2).", "thermal_terms": "Ideal gases at 1 bar, of rigid rotors with unscaled harmonic vibrations, each in one conformer. The entropy of modes under about 100 cm⁻¹ is damped by Grimme's formula. All the methods share these terms.", "rates": "Transition-state theory from the free reactants over each saddle, with Eckart's tunnelling. That is in series with their meeting, as hard spheres 5 Å across, and with the products' parting, by detailed balance with such a meeting (or for a single product, with its falling apart at kT/h). They're forward rates, in the limit of high pressure, with any complex in a steady state. An error of 10 kJ/mol changes one eightfold at 300 °C. The shared entropies' error can be tenfold too, and isn't in the spread."}, "known_errors": ["Against measurements on small molecules, ωB97M-V missed three of our five marks. Its reaction enthalpies are off by 7 kJ/mol on average (8%) in 27 cases with no transition metal, which passed, and by 20 (24%) in 14 with one, which missed. Its 16 rates of abstraction are off threefold on average, which passed. Its 12 other rates are off twentyfold, and their changes between like cases by 106%, which missed. The worst are its only two of transition metals: Ti(NMe2)4 with NH3 is ten million times too slow, for no known reason, and Fe(CO)4 with H2, which changes spin, 20,000 times too fast. Its 20 activation energies are off by 7 kJ/mol (42%), which missed. In that order CCSD(T), which lacks that Ti case, is off by 6%, 16%, elevenfold, eightfold and 21%. Four more cases have no calculated rate. Nearly all the rates are of silanes and germanes, and none is of Mo, W, Ru, Rh or Ir, nor of an exchange between centres, a silylation, an addition to an oxo or a transfer of O.", "In 47 random cases with a rate, most of them small, a separate search from other random starts gave one over ten times higher in 1 (2%), by 300,000 times, and over ten times lower in 2.", "DFT refines only the potential's lowest saddle for a stage, unless that fails. ", "No site's model was checked against a measurement on a surface. So a small difference between two sites may be chance."], "molecules": {"HF": {"spin": "singlet", "reacting_bonds": ["H–F 0.93 Å, order 0.97"], "dipole_D": 1.9, "symmetry_number": 1}, "Si(O)(OSiH3)2": {"spin": "singlet", "dipole_D": 2.97, "symmetry_number": 2}, "SiF(OH)(OSiH3)2": {"spin": "singlet", "reacting_bonds": ["H–O 0.96 Å, order 0.93", "Si–F 1.59 Å, order 1.17"], "charges_e": ["Si +0.62"], "dipole_D": 1.27, "symmetry_number": 1}}, "the_parted_bond_in_the_product": "H–F 2.90 Å, order 0.00", "reaction_enthalpy_at_298_K_kJ_mol": {"ωB97M-V": -338.8, "PW6B95-D3(BJ)": -335.5, "PBE0-D3(BJ)": -337.3, "r²SCAN-D4": -340.1, "CCSD(T)": -339.3, "range": "4.6 kJ/mol, 1% of their mean size", "signs": "agree"}, "of_which_zero_point_kJ_mol": 11.1, "reaction_entropy_at_298_K_J_mol_K": -125.6, "ωB97M-V_reaction_free_energy_at_1_bar_kJ_mol": {"100 °C": -291.6, "200 °C": -278.7, "300 °C": -265.8, "400 °C": -252.9}, "paths": [{"whole_spin": "singlet", "tries": 88, "path": "The lowest found. A lower one may exist.", "stages": [{"no_barrier": "On the potential the free reactants can fall together into the product with no barrier. ωB97X-D3(BJ) single points at 21 places on that approach, from +3 to -354 kJ/mol over those molecules in their lowest spins, show none over 4 kJ/mol, though one between two of them wouldn't show, and that functional and basis tend to bind more than ωB97M-V does."}], "lowest_complexes_found": [{"what": "the reactants' complex", "enthalpy_over_the_free_reactants_at_298_K_kJ_mol": {"ωB97M-V": -56.4, "PW6B95-D3(BJ)": -55.1, "PBE0-D3(BJ)": -57.9, "r²SCAN-D4": -59.4, "range": "4.3 kJ/mol, 8% of their mean size", "signs": "agree"}, "entropy_at_298_K_J_mol_K": -129.4, "parting": ["H–F 0.97 Å, order 0.84"], "forming": ["H–O 1.56 Å, order 0.15", "Si–F 3.19 Å, order 0.04"], "charge_on_the_first_reactants_atoms_e": -0.11}]}], "rates": {"no_saddle": "The methods enter only by the reaction's free energy, so their agreement says nothing of the rate's error.", "°C": [100, 200, 300, 400], "log10_rate_constant_cm3_per_molecule_and_s": {"hard spheres": [-9.3, -9.2, -9.2, -9.1]}, "ωB97M-V_log10_chance_per_collision": [0.0, 0.0, 0.0, 0.0], "ωB97M-V_limited_at_300_°C_by": "the reactants' meeting, so this is only a ceiling, and the need to line up can make the real rate far lower"}, "run_times": ["search over shapes, conformers and spins, with the learned potential OrbMol-v2, 3 runs (2 to 14 atoms): 12 to 97 s each on 4 vCPUs (AMD EPYC).", "ωB97X-D3(BJ) relaxations and vibrations, and single points in four functionals, in PySCF (2 atoms): 10 s on 4 vCPUs (AMD EPYC).", "ωB97X-D3(BJ) relaxations and vibrations, and single points in four functionals, in PySCF, 2 runs (12 to 14 atoms): 532 to 922 s each on 8 vCPUs (AMD EPYC).", "search for a reaction's path, with the learned potential OrbMol-v2 (14 atoms): 347 s on 16 vCPUs (AMD EPYC).", "ωB97X-D3(BJ) single points along a path, in PySCF (14 atoms): 348 s on 8 vCPUs (AMD EPYC).", "ωB97X-D3(BJ) relaxation of a complex, its vibrations, and single points in four functionals, in PySCF (14 atoms): 882 s on 8 vCPUs (AMD EPYC).", "CCSD(T) in a triple-zeta basis, and MP2 in that and a quadruple-zeta one, in PySCF (2 atoms): 4 s on 4 vCPUs (AMD EPYC).", "CCSD(T) in a triple-zeta basis, and MP2 in that and a quadruple-zeta one, in PySCF, 2 runs (12 to 14 atoms): 956 to 1,492 s each on 16 vCPUs (AMD EPYC)."]}